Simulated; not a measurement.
{"material": "amorphous Sb₁₉Ge₁₅Te₆₆", "family": "chalcogenide glasses", "design": {"Ge": 15, "As": 0, "Sb": 19, "Si": 0, "Ga": 0, "chalcogens": {"Te": 100}}, "nominal_atomic_percent": {"Sb": 19, "Ge": 15, "Te": 66.0}, "method": "One small cell of this glass, which a learned potential quenched from the melt. r²SCAN-D3 in the DFT code relaxed the atoms without spin, in a cell whose volume the potential had set, and HSE06 was run on the result. A gap lies between a cell's highest filled and lowest empty levels at Γ. The gap without tail states leaves about four orbitals per hundred atoms out of each band. The formation energy is from the elements' crystals, with no correction. The quench is many orders of magnitude faster than any real melt's, and the glass has no hydrogen or pores, so a deposited film may be denser or lighter. This composition may crystallise or unmix when it is really melted. In tests r²SCAN-D3 lowered the potential's resting cells by 20 to 75 meV/atom, so the potential's structures are approximate.", "check_against_measurements": "None of these values has been checked against measurements.", "atoms_in_the_cell": {"Ge": 12, "Sb": 16, "Te": 54}, "shows_crystalline_order": false, "formation_energy_ev_per_atom": 0.017, "r2scan_gap_ev": 0.265, "r2scan_gap_without_tail_states_ev": 0.812, "hse06_gap_ev": 0.363, "hse06_gap_without_tail_states_ev": 1.086, "relaxation": {"converged": true, "steps": 7, "energy_change_ev": -1.66, "largest_force_left_ev_per_angstrom": 0.054}, "structure_from_the_learned_potential": {"cubic_cell_side_angstrom": 14.106, "positions_angstrom": {"Ge": [[5.956, 9.668, 4.768], [0.854, 12.446, 13.633], [6.112, 9.033, 1.123], [2.448, 9.845, 1.744], [8.507, 3.203, 1.168], [8.066, 0.78, 1.294], [7.556, 5.423, 8.825], [5.926, 0.503, 8.38], [13.001, 8.001, 11.65], [3.378, 13.758, 11.426], [13.264, 5.019, 4.844], [13.484, 7.533, 1.341]], "Sb": [[11.57, 5.677, 8.646], [4.224, 1.178, 5.054], [8.957, 11.259, 13.478], [12.716, 3.743, 1.586], [4.521, 3.16, 1.462], [9.303, 8.487, 10.603], [3.343, 9.097, 11.661], [11.352, 2.811, 7.859], [11.638, 12.266, 10.016], [0.867, 13.146, 6.672], [4.229, 10.743, 7.878], [1.882, 4.658, 7.312], [11.35, 0.444, 13.653], [0.313, 1.666, 11.152], [9.184, 11.094, 2.372], [12.881, 10.162, 4.872]], "Te": [[5.569, 0.58, 2.062], [6.546, 4.119, 13.873], [3.678, 1.754, 7.822], [6.365, 10.049, 12.88], [0.422, 10.503, 7.413], [7.556, 7.662, 4.303], [13.414, 12.954, 4.247], [7.056, 13.856, 6.112], [6.932, 11.107, 6.819], [10.355, 10.909, 6.098], [10.167, 6.732, 6.343], [0.622, 5.252, 0.367], [10.609, 3.914, 13.842], [1.788, 4.575, 4.164], [11.803, 8.892, 9.344], [5.553, 4.178, 3.919], [0.873, 9.493, 13.633], [11.188, 13.265, 7.221], [4.138, 7.271, 1.381], [13.901, 6.641, 6.864], [3.588, 12.678, 13.755], [1.422, 12.459, 2.291], [1.0, 13.024, 10.518], [0.032, 1.149, 0.028], [5.466, 8.84, 9.619], [1.003, 8.247, 3.388], [3.618, 8.843, 5.648], [1.681, 1.842, 3.745], [1.701, 5.316, 10.405], [8.095, 13.946, 12.978], [9.371, 5.328, 10.698], [11.342, 0.975, 10.838], [11.853, 2.807, 5.103], [1.473, 8.061, 9.726], [10.678, 8.257, 13.146], [7.697, 1.923, 9.626], [7.902, 7.811, 7.69], [13.079, 5.17, 11.354], [12.018, 11.818, 13.118], [7.95, 3.361, 7.237], [8.927, 11.474, 10.24], [11.855, 10.207, 2.048], [8.363, 7.782, 1.649], [9.885, 13.829, 2.826], [4.07, 6.615, 12.792], [5.415, 12.713, 10.139], [8.308, 3.804, 3.701], [11.664, 6.154, 3.042], [3.278, 12.551, 5.276], [5.67, 11.162, 2.654], [4.366, 6.149, 7.187], [0.018, 2.244, 8.132], [3.202, 2.234, 11.54], [5.111, 5.205, 9.732]]}}, "structure_relaxed_by_dft": {"cubic_cell_side_angstrom": 14.106, "positions_angstrom": {"Ge": [[6.042, 9.804, 4.656], [0.816, 12.364, 13.659], [6.089, 9.018, 1.003], [2.503, 9.857, 1.725], [8.574, 3.258, 1.256], [8.072, 0.849, 1.432], [7.405, 5.447, 8.833], [5.779, 0.619, 8.513], [12.92, 7.668, 11.849], [3.402, 13.796, 11.555], [13.161, 4.977, 4.777], [13.526, 7.5, 1.204]], "Sb": [[11.386, 5.638, 8.564], [4.376, 1.454, 5.08], [9.063, 11.239, 13.614], [13.02, 3.662, 1.463], [4.577, 3.243, 1.265], [9.174, 8.546, 10.768], [3.271, 9.187, 11.577], [11.311, 2.644, 7.724], [11.73, 12.198, 10.173], [1.045, 13.061, 6.758], [4.076, 10.778, 7.741], [1.843, 4.628, 7.257], [11.4, 0.477, 13.681], [0.29, 1.623, 10.976], [9.162, 11.084, 2.509], [12.819, 9.956, 4.901]], "Te": [[5.512, 0.689, 2.042], [6.73, 4.114, 13.783], [3.568, 1.892, 7.875], [6.46, 9.928, 12.743], [0.85, 10.326, 7.413], [7.522, 7.706, 4.338], [13.434, 12.728, 4.347], [7.108, 13.924, 6.321], [6.988, 11.177, 6.858], [10.557, 10.745, 6.561], [10.186, 6.874, 6.217], [0.88, 5.247, 0.312], [10.701, 3.828, 13.858], [1.719, 4.64, 4.16], [11.793, 8.682, 9.596], [5.402, 4.483, 3.722], [1.021, 9.431, 13.552], [11.334, 13.308, 7.358], [4.061, 7.342, 1.175], [13.749, 6.538, 6.809], [3.626, 12.524, 13.772], [1.31, 12.543, 2.402], [1.115, 12.941, 10.493], [0.097, 1.244, 13.947], [5.425, 8.886, 9.421], [0.975, 8.26, 3.303], [3.687, 9.01, 5.469], [1.86, 1.873, 3.736], [1.469, 5.246, 10.44], [8.139, 13.935, 13.148], [9.215, 5.238, 10.677], [11.42, 0.933, 10.813], [11.579, 2.906, 4.934], [1.282, 7.952, 9.81], [10.551, 8.218, 13.253], [7.637, 1.982, 9.703], [7.863, 7.773, 7.682], [12.887, 4.715, 11.143], [11.994, 11.816, 13.242], [7.838, 3.345, 7.275], [8.966, 11.493, 10.311], [11.787, 10.123, 2.213], [8.34, 7.93, 1.682], [9.809, 13.907, 3.011], [4.336, 6.74, 12.547], [5.354, 12.716, 10.122], [8.205, 4.068, 3.77], [11.777, 6.088, 2.891], [3.479, 12.799, 5.267], [5.709, 11.186, 2.476], [4.085, 6.504, 7.392], [14.062, 2.108, 7.855], [3.354, 2.238, 11.674], [4.986, 5.067, 9.727]]}}, "run_times": ["a learned potential's quench at 0.5 K/ps in LAMMPS, 4 melts to a run, 4 runs (400 atoms): 5,245 to 5,357 s each on 4 vCPUs (AMD EPYC).", "a learned potential's quench of 6 small cells in LAMMPS (82 atoms): 234 s on 4 vCPUs (AMD EPYC).", "r²SCAN-D3 relaxation, 6 runs (77 to 82 atoms): 87 to 337 s each on 16 vCPUs (AMD EPYC, Intel Xeon).", "r²SCAN-D3 single point, 6 runs (77 to 82 atoms): 9 to 18 s each on 16 vCPUs (AMD EPYC, Intel Xeon).", "HSE06 single point, 6 runs (77 to 82 atoms): 30 to 73 s each on 16 vCPUs (AMD EPYC, Intel Xeon)."]}